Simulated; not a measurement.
{"property": "nucleation of a metal on a surface: a small cluster, flat against heaped", "metal": "Ir", "atoms": 6, "substrate": "bare WC(0001), ending in W", "series": ["Ir clusters on bare WC(0001), ending in W, by the number of atoms", "Clusters of 6 atoms on bare WC(0001), ending in W, by the metal", "Clusters of 6 Ir atoms, by the substrate"], "slab": "The slab was cut from the bulk crystal, with 7 atomic layers, and W outermost on both sides. The lowest 3 are held at the bulk's places. Its cell has 84 atoms.", "method": "Plane-wave PAW DFT, with a dipole correction, a 3×3 k-mesh and 0.15 eV of Gaussian smearing, from which the energies are extrapolated to none. r²SCAN+rVV10 (cutoff 570 eV) chose the structures. RPBE (420 eV) and PBEsol (420 eV) relaxed those again wherever they give a value, with no wider search. All are on r²SCAN+rVV10's lattice. In the DFT code each final energy had a search for lower electronic states with collinear spins, which doesn't try every magnetic order. There is no spin–orbit, zero-point or thermal term, and no vibrations were calculated. The free atom is in each method's lowest state, which needn't be the real atom's.", "search": "The learned potentials PET-MAD-S v1.6.0 and PET-OMat-S v1.0.0 (with D3) and a third one relaxed 546 random, grown and altered starts, and any that split or came within 4.3 Å of its periodic image was dropped. r²SCAN+rVV10 at 450 eV on a 2×2 k-mesh shifted off Γ began to relax 22 of their low structures, and went on with 4, of which 2 had the full settings. A potential also chose some of the relaxations' steps, but every structure here ends on DFT's own forces (at most 0.06 eV/Å, or 0.08 in the other relaxed methods).", "definitions": "A cluster is heaped if an atom sits on top of others, or stands over 1.2 Å above one and clearly further from the slab, so an upright one counts. Any other is called flat, and can be tilted, puckered or even three-dimensional. Either may be a saddle. One under which a bond of the slab has parted counts apart, as reacted. Reactions, alloying and defects weren't searched for. But for their difference, the energies are of the lower of flat and heaped, and a positive binding is a gain.", "known_errors": "This method missed our own marks against measurements. In r²SCAN+rVV10, dimers' binding on metals had a median error of 47% (0.09 eV; always guessing the measured median gives 34%), too strong in 6 of 14, with the right sign in 10 of 11 changes over 0.1 eV. Lone atoms' binding, nearly all on metals, had a median error of 26% (0.53 eV; always guessing the measured median gives 15%), too strong in 21 of 26, with the right sign in 48 of 62 changes over 0.1 eV. Whether the flat cluster of six is the lower gave the observed wetting in 50 of 59 pairs, and wrongly said 'wets' in 9 and 'does not wet' in 0, while guessing that metals alone are wetted gets 50. No nitride, silica or passivated face was among these. A search of twice the effort from another seed, on 25 random pairs of this sort, ended over 0.1 eV lower for 8 of 129 structures and as much higher for 1 (by at most 1.2 eV, or 11% of that one's binding against free atoms). It found 6 forms that the first hadn't, and missed 3. With a denser mesh (and a metal one layer thicker) or a wider sheet, the binding per atom of 12 clusters of four against free atoms moved by at most 0.09 eV (2%). Heaped less flat moved by at most 0.11 eV (10% of its mean size), but for one case whose new search missed the lowest heap, by 2.0 eV.", "doubts": ["Some of these results are doubtful; see the notes after them."], "energies_eV": {"heaped less flat, for the whole cluster (positive if flat is lower)": {"r²SCAN+rVV10": 2.8, "RPBE": 2.34, "PBEsol": 2.69}, "binding per atom, against lone adatoms": {"r²SCAN+rVV10": 0.35, "RPBE": 0.19, "PBEsol": 0.36}, "binding of the last atom, against a lone adatom": {"r²SCAN+rVV10": 0.61, "RPBE": 0.14, "PBEsol": 0.77}, "energy per atom over the bulk metal": {"r²SCAN+rVV10": -0.11, "RPBE": -0.25, "PBEsol": -0.09}, "binding per atom, against free atoms": {"r²SCAN+rVV10": 7.68, "RPBE": 6.78, "PBEsol": 8.47}, "binding against two clusters, of 4 and 2 atoms": {"r²SCAN+rVV10": 0.99, "RPBE": 0.49, "PBEsol": 1.1}, "binding against two clusters, of 3 and 3 atoms": {"r²SCAN+rVV10": 0.75, "RPBE": 0.28, "PBEsol": 0.88}}, "agreement_on_the_sign": {"heaped less flat, for the whole cluster (positive if flat is lower)": "all 3 methods agree", "binding per atom, against lone adatoms": "all 3 methods agree"}, "structures_in_r²SCAN+rVV10": {"surface_cell_ang": [[10.07, 0.0], [-5.04, 8.72]], "flat": {"shape": "planar", "raised_atoms": 0, "distances_between_neighbours_ang": [2.67, 2.67, 2.67, 2.67, 2.67, 2.67, 2.83, 2.83, 2.83], "each_atom's_nearest_in_the_slab_ang": ["W 2.56, W 2.59, W 2.59", "W 2.50, W 2.50, W 2.72", "W 2.55, W 2.59, W 2.59", "W 2.56, W 2.59, W 2.59", "W 2.50, W 2.50, W 2.73", "W 2.50, W 2.50, W 2.73"], "heights_over_the_clean_slab's_highest_atom_but_H_ang": [1.97, 1.95, 1.97, 1.97, 1.95, 1.95], "largest_move_of_a_slab_atom_but_H_ang": 0.08, "bader_charge_e": -3.79, "atoms'_Hirshfeld_moments_muB": [0.3, 0.1, 0.3, 0.3, 0.1, 0.1], "moment_of_the_cell_muB": 1.6, "work_function_eV": 4.32, "binding_within_the_cluster_lifted_off_and_frozen_eV": 18.73, "binding_of_that_frozen_cluster_to_the_slab_eV": 27.37, "distance_to_its_periodic_image_ang": 5.4, "atoms_from_its_middle_ang": ["Ir 1.63 0.00 0.01", "Ir 1.54 2.67 -0.01", "Ir -0.82 -1.41 0.01", "Ir -0.82 1.41 0.01", "Ir 1.54 -2.67 -0.01", "Ir -3.08 0.00 -0.01"], "nearest_slab_atoms_ang": ["W 2.59 1.44 -1.92", "W -0.05 2.96 -1.92", "W 2.59 -1.44 -1.92", "W -2.54 -1.52 -1.92", "W -0.05 -2.96 -1.92", "W -2.54 1.52 -1.92", "W 0.00 0.00 -1.95", "W 2.50 4.34 -1.94", "W -5.01 0.00 -1.93", "W 2.50 -4.34 -1.93", "C 1.68 2.91 -3.32", "C -3.36 0.00 -3.32", "C 1.68 -2.91 -3.32", "C -0.85 -1.47 -3.33", "C -0.85 1.47 -3.33", "C 1.69 0.00 -3.33"]}, "heaped": {"shape": "three-dimensional", "raised_atoms": 1, "distances_between_neighbours_ang": [2.47, 2.5, 2.51, 2.71, 2.71, 2.73, 2.73, 2.75, 3.13, 3.13], "each_atom's_nearest_in_the_slab_ang": ["W 2.52, W 2.52, W 2.72", "W 3.71", "W 2.53, W 2.56, W 2.59", "W 2.53, W 2.56, W 2.59", "W 2.51, W 2.52, W 2.70", "W 2.51, W 2.52, W 2.70"], "heights_over_the_clean_slab's_highest_atom_but_H_ang": [1.95, 3.72, 1.94, 1.94, 1.94, 1.94], "largest_move_of_a_slab_atom_but_H_ang": 0.07, "bader_charge_e": -3.28, "atoms'_Hirshfeld_moments_muB": [0.0, 0.0, 0.0, 0.0, 0.0, 0.0], "moment_of_the_cell_muB": 0.0, "work_function_eV": 4.46, "binding_within_the_cluster_lifted_off_and_frozen_eV": 19.13, "binding_of_that_frozen_cluster_to_the_slab_eV": 24.18, "distance_to_its_periodic_image_ang": 5.4, "atoms_from_its_middle_ang": ["Ir -0.68 1.18 -0.29", "Ir 0.18 -0.31 1.48", "Ir -0.47 -1.94 -0.30", "Ir 1.92 -0.57 -0.30", "Ir -2.79 -0.52 -0.30", "Ir 1.85 2.16 -0.30"], "nearest_slab_atoms_ang": ["W 2.87 0.90 -2.21", "W -2.22 -2.03 -2.21", "W 0.28 2.45 -2.24", "W -2.26 0.99 -2.24", "W 0.28 -0.48 -2.22", "W 0.31 -3.47 -2.19", "W 2.85 -2.00 -2.19", "W -4.72 -0.54 -2.19", "W 2.83 3.81 -2.19", "C 1.99 -0.53 -3.60", "C -0.53 -1.99 -3.60", "C -3.07 -0.54 -3.61", "C 2.00 2.39 -3.61", "C -0.55 0.96 -3.64"]}}, "lone_adatom": {"binding_against_the_free_atom_eV": {"r²SCAN+rVV10": 7.34, "RPBE": 6.6, "PBEsol": 8.11}, "in_r²SCAN+rVV10": {"each_atom's_nearest_in_the_slab_ang": ["W 2.49, W 2.49, W 2.49"], "heights_over_the_clean_slab's_highest_atom_but_H_ang": [1.85], "largest_move_of_a_slab_atom_but_H_ang": 0.06, "bader_charge_e": -0.84, "atoms'_Hirshfeld_moments_muB": [0.4], "moment_of_the_cell_muB": 1.1, "work_function_eV": 4.61}}, "free_atom's_unpaired_electrons": {"r²SCAN+rVV10": 3.0, "RPBE": 3.0, "PBEsol": 3.0}, "bulk_metal_cohesive_energy_eV": {"r²SCAN+rVV10": 7.58, "RPBE": 6.53, "PBEsol": 8.38}, "clean_slab_in_r²SCAN+rVV10": {"work_function_eV": 5.18}, "other_runs": "Those of the lone adatom, the clean slab and the other references are in this pair's record of two atoms, and each smaller cluster's in its own.", "notes_on_the_results": {"doubts": ["With 4, 5 and 6 Ir a learned potential gave a lower structure that came too near its periodic image, such as an endless chain, so a larger cell may hold a lower and longer shape."]}, "run_times": ["relaxations with a learned potential, and not DFT, 5 runs (90 atoms): 1 to 20 s each on one shared H100.", "search for a cluster's structures on the learned potential PET-MAD-S v1.6.0 (90 atoms): 754 s on 8 vCPUs (AMD EPYC).", "search for a cluster's structures on the learned potential PET-OMat-S v1.0.0 (90 atoms): 484 s on 8 vCPUs (AMD EPYC).", "r²SCAN+rVV10 points of a first look at a cluster, in the DFT code, 12 runs (90 atoms): 119 to 371 s each on 8 vCPUs (AMD EPYC, Intel Xeon).", "r²SCAN+rVV10 points of a first look at a cluster (first steps chosen on PET-MAD-S v1.6.0, corrected to them), in the DFT code, 8 runs (90 atoms): 166 to 400 s each on 8 vCPUs (AMD EPYC, Intel Xeon).", "r²SCAN+rVV10 points of a first look at a cluster (first steps chosen on PET-OMat-S v1.0.0, corrected to them), in the DFT code, 2 runs (90 atoms): 190 to 236 s each on 8 vCPUs (AMD EPYC).", "r²SCAN+rVV10 points that relax a cluster (first steps chosen on PET-MAD-S v1.6.0, corrected to them), in the DFT code (90 atoms): 364 s on 8 vCPUs (AMD EPYC).", "r²SCAN+rVV10 points that relax a cluster, with the search for lower states (first steps chosen on PET-OMat-S v1.0.0, corrected to them), in the DFT code (90 atoms): 1,643 s on 16 vCPUs (Intel Xeon).", "r²SCAN+rVV10 points that relax a cluster, with the search for lower states (first steps chosen on PET-MAD-S v1.6.0, corrected to them), in the DFT code (90 atoms): 823 s on 16 vCPUs (AMD EPYC).", "RPBE points that relax a cluster, with the search for lower states (first steps chosen on PET-OMat-S v1.0.0, corrected to them), in the DFT code (90 atoms): 340 s on 16 vCPUs (AMD EPYC).", "PBEsol points that relax a cluster, with the search for lower states (first steps chosen on PET-OMat-S v1.0.0, corrected to them), in the DFT code (90 atoms): 315 s on 16 vCPUs (Intel Xeon).", "r²SCAN+rVV10 single points of a cluster lifted off its slab, with the search for lower states, in the DFT code, 2 runs (6 atoms): 761 to 1,645 s each on 8 vCPUs (AMD EPYC, Intel Xeon).", "RPBE points that relax a cluster, with the search for lower states (first steps chosen on PET-MAD-S v1.6.0, corrected to them), in the DFT code (90 atoms): 342 s on 16 vCPUs (Intel Xeon).", "PBEsol points that relax a cluster, with the search for lower states (first steps chosen on PET-MAD-S v1.6.0, corrected to them), in the DFT code (90 atoms): 242 s on 16 vCPUs (AMD EPYC)."]}